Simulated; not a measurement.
{"series": "Wet etching by water, helped by NH₃, with 3 further water molecules: Si(SiH₃)–SiH₃, with H or F on the centre", "what_changes": "the number of F groups on the centre", "about": "These values are gathered from the members' own records, and the series may have further members that aren't given here. A pair of members is compared in the methods that have both. The methods disagree on it if two put it in opposite orders, each by more than any stated margin, and it's otherwise too close to tell if one is within that margin. Signs are counted likewise. A percentage is null where the mean size is within the margin. Agreement between methods doesn't show that they're right.", "quantities": [{"quantity": "the free-energy barrier at 25 °C, in kJ/mol, as the largest rise from the separate reactants, their complex or an intermediate", "methods_and_checks": ["Each cluster is a free molecule, whose name gives the bond that breaks after a dash, or as atoms 1 and 2 of its SMILES, and one step's rate isn't a film's etch rate. The functionals' values are def2-TZVPD single points by PySCF 2.15.1, in SMD water unless another continuum is named, on B3LYP-D4's structures, which a learned potential proposed, and with B3LYP-D4's vibrations. Any CCSD(T) is Psi4 1.11's DLPNO, with MP2's correction to the basis limit and ωB97M-V's solvation. The separate reactants are the cluster alone, and the etchant with its waters, each at 1 mol/L but for water, which is pure. Every method's barrier is along the path whose top is the lowest found by ωB97M-V, though it may start from a minimum beside that path, and every method's highest free energy is on that same path, which needn't be the lowest by the other methods. These calculations missed their check against measurements. ωB97M-V's barriers are 13 kJ/mol (17%) off on average for molecules in water, and order 49 of 53 clearly different pairs rightly, but its differences are about as far off as the measured ones are large. Against films' etch rates it's 27 kJ/mol (30%) off for Si, Ge and their compounds, and 44 (54%) too low for metals' oxides. It orders only 24 of 35 clear pairs of films rightly, and wrongly makes nitride faster than silica in dilute HF, and Ge slower than Si in H₂O₂.", "Water's own path also runs in such a bath, so a barrier above water's doesn't mean that this etchant slows the step."], "members": [{"member": "SiH₂(SiH₃)–SiH₃", "note": "Associative.", "ωB97M-V": 85.0, "PBE0-D3(BJ)": 81.7, "r²SCAN-D4": 83.2, "LC-ωPBE-D3(BJ)": 92.8, "CCSD(T)": 100.4, "ωB97M-V in C-PCM": 90.6}, {"member": "Si(SiH₃)F₂–SiH₃", "note": "Associative.", "ωB97M-V": 45.5, "PBE0-D3(BJ)": 44.7, "r²SCAN-D4": 47.5, "LC-ωPBE-D3(BJ)": 61.7, "CCSD(T)": 47.6, "ωB97M-V in C-PCM": 43.3}], "agreement": {"margin": 4.0, "all methods": {"on_each_member's_sign": {"agree": 2, "disagree": 0}, "on_each_pair's_order": {"agree": 1, "disagree": 0}}, "PBE0-D3(BJ) against ωB97M-V": {"on_each_member's_sign": {"agree": 2, "disagree": 0}, "on_each_pair's_order": {"agree": 1, "disagree": 0}, "mean_difference": -2.05, "mean_absolute_difference_as_percent_of_the_mean_size": 3.1, "mean_absolute_difference_in_changes_between_members_as_percent_of_their_mean_size": 6.3}, "r²SCAN-D4 against ωB97M-V": {"on_each_member's_sign": {"agree": 2, "disagree": 0}, "on_each_pair's_order": {"agree": 1, "disagree": 0}, "mean_difference": 0.1, "mean_absolute_difference_as_percent_of_the_mean_size": 2.9, "mean_absolute_difference_in_changes_between_members_as_percent_of_their_mean_size": 9.6}, "LC-ωPBE-D3(BJ) against ωB97M-V": {"on_each_member's_sign": {"agree": 2, "disagree": 0}, "on_each_pair's_order": {"agree": 1, "disagree": 0}, "mean_difference": 12.0, "mean_absolute_difference_as_percent_of_the_mean_size": 18.4, "mean_absolute_difference_in_changes_between_members_as_percent_of_their_mean_size": 21.3}, "CCSD(T) against ωB97M-V": {"on_each_member's_sign": {"agree": 2, "disagree": 0}, "on_each_pair's_order": {"agree": 1, "disagree": 0}, "mean_difference": 8.75, "mean_absolute_difference_as_percent_of_the_mean_size": 13.4, "mean_absolute_difference_in_changes_between_members_as_percent_of_their_mean_size": 33.7}, "ωB97M-V in C-PCM against ωB97M-V": {"on_each_member's_sign": {"agree": 2, "disagree": 0}, "on_each_pair's_order": {"agree": 1, "disagree": 0}, "mean_difference": 1.7, "mean_absolute_difference_as_percent_of_the_mean_size": 6.0, "mean_absolute_difference_in_changes_between_members_as_percent_of_their_mean_size": 19.7}}}, {"quantity": "the path's highest free energy above the separate reactants at 25 °C, in kJ/mol", "methods_and_checks": ["Each cluster is a free molecule, whose name gives the bond that breaks after a dash, or as atoms 1 and 2 of its SMILES, and one step's rate isn't a film's etch rate. The functionals' values are def2-TZVPD single points by PySCF 2.15.1, in SMD water unless another continuum is named, on B3LYP-D4's structures, which a learned potential proposed, and with B3LYP-D4's vibrations. Any CCSD(T) is Psi4 1.11's DLPNO, with MP2's correction to the basis limit and ωB97M-V's solvation. The separate reactants are the cluster alone, and the etchant with its waters, each at 1 mol/L but for water, which is pure. Every method's barrier is along the path whose top is the lowest found by ωB97M-V, though it may start from a minimum beside that path, and every method's highest free energy is on that same path, which needn't be the lowest by the other methods. These calculations missed their check against measurements. ωB97M-V's barriers are 13 kJ/mol (17%) off on average for molecules in water, and order 49 of 53 clearly different pairs rightly, but its differences are about as far off as the measured ones are large. Against films' etch rates it's 27 kJ/mol (30%) off for Si, Ge and their compounds, and 44 (54%) too low for metals' oxides. It orders only 24 of 35 clear pairs of films rightly, and wrongly makes nitride faster than silica in dilute HF, and Ge slower than Si in H₂O₂.", "Water's own path also runs in such a bath, so a barrier above water's doesn't mean that this etchant slows the step."], "members": [{"member": "SiH₂(SiH₃)–SiH₃", "ωB97M-V": 85.0, "PBE0-D3(BJ)": 81.7, "r²SCAN-D4": 83.2, "LC-ωPBE-D3(BJ)": 92.8, "CCSD(T)": 100.4, "ωB97M-V in C-PCM": 90.6}, {"member": "Si(SiH₃)F₂–SiH₃", "ωB97M-V": 33.5, "PBE0-D3(BJ)": 29.1, "r²SCAN-D4": 26.7, "LC-ωPBE-D3(BJ)": 39.6, "CCSD(T)": 47.6, "ωB97M-V in C-PCM": 38.9}], "agreement": {"margin": 4.0, "all methods": {"on_each_member's_sign": {"agree": 2, "disagree": 0}, "on_each_pair's_order": {"agree": 1, "disagree": 0}}, "PBE0-D3(BJ) against ωB97M-V": {"on_each_member's_sign": {"agree": 2, "disagree": 0}, "on_each_pair's_order": {"agree": 1, "disagree": 0}, "mean_difference": -3.85, "mean_absolute_difference_as_percent_of_the_mean_size": 6.5, "mean_absolute_difference_in_changes_between_members_as_percent_of_their_mean_size": 2.1}, "r²SCAN-D4 against ωB97M-V": {"on_each_member's_sign": {"agree": 2, "disagree": 0}, "on_each_pair's_order": {"agree": 1, "disagree": 0}, "mean_difference": -4.3, "mean_absolute_difference_as_percent_of_the_mean_size": 7.3, "mean_absolute_difference_in_changes_between_members_as_percent_of_their_mean_size": 9.7}, "LC-ωPBE-D3(BJ) against ωB97M-V": {"on_each_member's_sign": {"agree": 2, "disagree": 0}, "on_each_pair's_order": {"agree": 1, "disagree": 0}, "mean_difference": 6.95, "mean_absolute_difference_as_percent_of_the_mean_size": 11.7, "mean_absolute_difference_in_changes_between_members_as_percent_of_their_mean_size": 3.3}, "CCSD(T) against ωB97M-V": {"on_each_member's_sign": {"agree": 2, "disagree": 0}, "on_each_pair's_order": {"agree": 1, "disagree": 0}, "mean_difference": 14.8, "mean_absolute_difference_as_percent_of_the_mean_size": 24.9, "mean_absolute_difference_in_changes_between_members_as_percent_of_their_mean_size": 2.5}, "ωB97M-V in C-PCM against ωB97M-V": {"on_each_member's_sign": {"agree": 2, "disagree": 0}, "on_each_pair's_order": {"agree": 1, "disagree": 0}, "mean_difference": 5.5, "mean_absolute_difference_as_percent_of_the_mean_size": 9.3, "mean_absolute_difference_in_changes_between_members_as_percent_of_their_mean_size": 0.4}}}]}